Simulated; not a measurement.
{"series": "Adsorption of the methylchlorosilanes on fluorinated monoclinic HfO₂(001), with 7.6 bridging F per nm², beyond DFT", "what_changes": "the number of Cl", "about": "These values are gathered from the members' own records, and the series may have further members that aren't given here. A pair of members is compared in the methods that have both. The methods disagree on it if two put it in opposite orders, each by more than any stated margin, and it's otherwise too close to tell if one is within that margin. Signs are counted likewise. A percentage is null where the mean size is within the margin. Agreement between methods doesn't show that they're right.", "quantities": [{"quantity": "adsorption energy, in eV", "methods_and_checks": ["Plane-wave PAW DFT, with one adsorbate in a periodic slab's cell. A learned potential proposed the poses, r²SCAN+rVV10 relaxed the best, and the other functionals took its lowest structure, which they relaxed again on metals and left as it was elsewhere, so another form may be lower in them. Each value is for the lowest structure found in which the adsorbate stays whole, counted from the clean slab and the free adsorbate, and is negative for binding. A member that reacted in every start, or in effect in its lowest structure, is missing. Reactions weren't searched for and no barrier was calculated, so a member with no remark on a lower product may be only metastable too. Members can also differ in their cell, as each one's coverage shows, and unlike surfaces in their slab's thickness and in how fully they're ended. The methods beyond DFT are single points on r²SCAN+rVV10's structures. The RPA takes the whole slab and PBEsol's orbitals, and rSE adds renormalised single excitations. A CCSD(T)-corrected value is RPA+rSE's on the slab, or failing that r²SCAN+rVV10's, plus CCSD(T)'s difference from it on a capped cluster."], "members": [{"member": "SiMe3Cl", "note": "0.9 per nm²; Cl bonded to the surface's Hf at 2.81 Å; counted from a metastable form of the clean slab; the search also met a lower product of a reaction, at -1.47 eV in r²SCAN+rVV10; in r²SCAN+rVV10 its class is unchecked against measurements; in RPA+rSE its class is unchecked against measurements", "RPA+rSE": -0.81, "RPA": -0.66, "r²SCAN+rVV10": -0.83, "rev-vdW-DF2": -0.68, "RPBE-D3": -0.64, "HSE06-D3": -0.91, "ωB97M-V": -0.88}, {"member": "SiCl4", "note": "0.9 per nm²; Cl bonded to the surface's Hf at 3.00 Å; counted from a metastable form of the clean slab; the search also met a lower product of a reaction, at -1.68 eV in r²SCAN+rVV10; in r²SCAN+rVV10 its class is unchecked against measurements; in RPA+rSE its class is unchecked against measurements", "RPA+rSE": -0.55, "RPA": -0.41, "r²SCAN+rVV10": -0.57, "rev-vdW-DF2": -0.43, "RPBE-D3": -0.4, "HSE06-D3": -0.69, "ωB97M-V": -0.61}], "agreement": {"margin": 0.05, "all methods": {"on_each_member's_sign": {"agree": 2, "disagree": 0}, "on_each_pair's_order": {"agree": 1, "disagree": 0}}, "RPA against RPA+rSE": {"on_each_member's_sign": {"agree": 2, "disagree": 0}, "on_each_pair's_order": {"agree": 1, "disagree": 0}, "mean_difference": 0.145, "mean_absolute_difference_as_percent_of_the_mean_size": 21.3, "mean_absolute_difference_in_changes_between_members_as_percent_of_their_mean_size": 3.8}, "r²SCAN+rVV10 against RPA+rSE": {"on_each_member's_sign": {"agree": 2, "disagree": 0}, "on_each_pair's_order": {"agree": 1, "disagree": 0}, "mean_difference": -0.02, "mean_absolute_difference_as_percent_of_the_mean_size": 2.9, "mean_absolute_difference_in_changes_between_members_as_percent_of_their_mean_size": 0.0}, "rev-vdW-DF2 against RPA+rSE": {"on_each_member's_sign": {"agree": 2, "disagree": 0}, "on_each_pair's_order": {"agree": 1, "disagree": 0}, "mean_difference": 0.125, "mean_absolute_difference_as_percent_of_the_mean_size": 18.4, "mean_absolute_difference_in_changes_between_members_as_percent_of_their_mean_size": 3.8}, "RPBE-D3 against RPA+rSE": {"on_each_member's_sign": {"agree": 2, "disagree": 0}, "on_each_pair's_order": {"agree": 1, "disagree": 0}, "mean_difference": 0.16, "mean_absolute_difference_as_percent_of_the_mean_size": 23.5, "mean_absolute_difference_in_changes_between_members_as_percent_of_their_mean_size": 7.7}, "HSE06-D3 against RPA+rSE": {"on_each_member's_sign": {"agree": 2, "disagree": 0}, "on_each_pair's_order": {"agree": 1, "disagree": 0}, "mean_difference": -0.12, "mean_absolute_difference_as_percent_of_the_mean_size": 17.6, "mean_absolute_difference_in_changes_between_members_as_percent_of_their_mean_size": 15.4}, "ωB97M-V against RPA+rSE": {"on_each_member's_sign": {"agree": 2, "disagree": 0}, "on_each_pair's_order": {"agree": 1, "disagree": 0}, "mean_difference": -0.065, "mean_absolute_difference_as_percent_of_the_mean_size": 9.6, "mean_absolute_difference_in_changes_between_members_as_percent_of_their_mean_size": 3.8}}}]}